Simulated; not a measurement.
{"material": "R-3 MgPSe₃(0001) on P4₂/mnm GeO₂(110)", "family": "junctions of semiconductors and insulators", "design": {"substrate": "GeO2", "film": "MgPSe3", "fit": 1}, "method": "One abrupt interface between two stoichiometric slabs in vacuum, at 0 K, with the film strained to the substrate. Indices are on the axes of each space group's standard setting. Each crystal was relaxed beforehand in r²SCAN+rVV10 in VASP. The learned potential PET-MAD ranked its faces and endings, and with D3 chose the arrangement, and but for magnetic metals and some other magnets set the film's thinning and inner displacements and each slab's far face, which DFT holds as they are. r²SCAN+rVV10 in our DFT code (PAW, 480 eV, dipole correction) relaxed up to 6 Å on each side of the interface, and the same atoms of each slab alone, for up to three pairs of endings. The values are those of the pair with the highest work of separation less the cost of its two cuts, which is the potential's less what the bare slabs gain in DFT. Band edges are those of the unstrained bulk crystals in HSE06, plus any spin–orbit shift from r²SCAN in VASP, lined up by the atoms' potentials in each slab's middle, and followed to the interface along any field there.", "check_against_measurements": {"summary": "The valence offsets were compared with published measurements on 103 pairs, whatever face was measured, and the conduction offsets on 40, many of them derived from measured gaps. They were 0.91 and 0.93 eV off (root mean square). Half of the valence offsets were within 0.38 eV, but 19 missed by over 1 eV, and the worst by 3.9 eV. Sorted afterwards, those with a face that is said to be made neutral by a partly filled plane, or with a warning of a field, did no better than predicting no change, and those with a gap of over 6 eV were about 1.2 eV off. The work and the dipole are unchecked. About a fifth of the library was added after this comparison: most of its magnets, ordered alloys and semimetals, every crystal of over 24 atoms, and those with Pr, Nd or a noble gas.", "properties": {"valence offset": {"bar": "missed, with a mean error in a change of 0.92 eV, against a bar of 0.35 and 1.76 for predicting no change", "least_change_taken_as_resolved": "0.95 eV"}, "conduction offset": {"bar": "missed, with a mean error in a change of 0.70 eV, against a bar of 0.35 and 1.42 for predicting no change", "least_change_taken_as_resolved": "0.95 eV"}}}, "known_limit": "Our DFT code often warns that a k-mesh, which is shifted off Γ, lacks the crystal's symmetry. For 107 bulk crystals with that warning, the HSE06 gaps were within 0.1 eV of VASP's. Its effect on the slabs is untested.", "warnings": ["Nothing tests how far the two crystals would react in time, or whether this interface could be grown. Other faces, endings or oxygen contents can give very different values."], "substrate": {"formula": "GeO2", "space_group": "P4_2/mnm", "lattice_lengths_A": [4.4, 4.4, 2.875], "face": "(110)", "cells_in_the_ending": 1, "outer_planes_before_relaxing": "O, Ge₂O₂ at 1.2 Å, O at 2.4 Å", "on_the_relaxed_bare_face": "each element's outermost atom lies at a depth of 0.0 Å for O and 1.1 Å for Ge", "hse06_gap_eV": 3.75, "r2scan_rvv10_gap_without_spin_orbit_coupling_eV": 2.51, "spin_orbit_coupling_included": true, "bare_ionisation_energy_eV": 9.39, "bare_electron_affinity_eV": 5.64}, "film": {"formula": "MgPSe3", "space_group": "R-3", "lattice_lengths_A": [6.392, 6.392, 20.19], "face": "(0001)", "cells_in_the_ending": 1, "outer_planes_before_relaxing": "Se₃, P at 0.6 Å, Mg₂ at 1.7 Å, P at 2.8 Å", "on_the_relaxed_bare_face": "each element's outermost atom lies at a depth of 0.0 Å for Se, 0.6 Å for P and 1.7 Å for Mg", "note": "The lattice lengths are the unstrained crystal's, and the bare levels the strained film's.", "hse06_gap_eV": 3.0, "r2scan_rvv10_gap_without_spin_orbit_coupling_eV": 2.45, "spin_orbit_coupling_included": true, "bare_ionisation_energy_eV": 6.62, "bare_electron_affinity_eV": 3.62}, "fit": "2 cells of MgPSe₃(0001) on 4 of GeO₂(110), with [1-210] along [1-10], in 71.6 Å² and 204 atoms; the film is strained by +3.9% and −2.7% in the plane and +0.0% along its normal", "values": {"valence_offset_eV": 2.71, "conduction_offset_eV": 1.97, "work_of_separation_J_per_m2": 0.29, "shortest_distance_across_A": 3.06, "interface_dipole_eV": -0.05, "alignment": "staggered (type II), with the lower conduction edge in GeO₂ and the higher valence edge in MgPSe₃"}, "standard_errors": {}, "definitions": {"valence_offset_eV": "The film's valence edge less the substrate's.", "conduction_offset_eV": "The film's conduction edge less the substrate's.", "work_of_separation_J_per_m2": "The energy to part the interface into two relaxed slabs, with the film still strained.", "shortest_distance_across_A": "The shortest distance between an atom of the substrate and one of the film.", "interface_dipole_eV": "How far joining raises the film's levels against the substrate's, from where a common vacuum level puts them."}, "search": ["the learned potential PET-MAD, with D3's dispersion, relaxed 32 placings, and has a work of separation of 0.29 J/m² for this one", "GeO₂ ends, before relaxing and in one cell of its face, in O, Ge₂O₂ at 1.2 Å, O at 2.4 Å", "MgPSe₃ ends, before relaxing and in one cell of its face, in Se₃, P at 0.6 Å, Mg₂ at 1.7 Å, P at 2.8 Å"], "other_endings": [], "bonding": "shortest distance across 3.06 Å (Se–O, the film's atom first); contacts within 1.17 times their covalent radii and 0.7 Å of both atoms' shortest: none", "structure": {"cell_A": [[0.0, 6.222, 0.0], [-11.501, 0.0, 0.0], [0.0, 0.0, 51.2]], "symbols": "O Ge Ge O O O O Ge Ge O O O O Ge Ge O O O O Ge Ge O O O O Ge Ge O O O O Ge Ge O O O O Ge Ge O O O O Ge Ge O O O O Ge Ge O O O O Ge Ge O O O O Ge Ge O O O O Ge Ge O O O O Ge Ge O O O O Ge Ge O O O O Ge Ge O O O O Ge Ge O O O O Ge Ge O O O O Ge Ge O O O O Ge Ge O O O O Ge Ge O O O O Ge Ge O O O O Ge Ge O O O O Ge Ge O O O O Ge Ge O O O Se Se Se P Mg Mg P Se Se Se Se Se Se P Mg Mg P Se Se Se Se Se Se P Mg Mg P Se Se Se Se Se Se P Mg Mg P Se Se Se Se Se Se P Mg Mg P Se Se Se Se Se Se P Mg Mg P Se Se Se", "substrate_atoms": 144, "positions_from_the_learned_potential_A": [[-8.63, 0.0, 6.87], [-8.63, 3.11, 8.26], [-7.19, 6.22, 7.95], [-7.19, 1.96, 7.97], [-7.19, 4.26, 7.96], [-8.63, 6.22, 9.31], [-8.63, 3.11, 10.06], [-8.63, 6.22, 11.19], [-7.19, 3.11, 11.3], [-7.19, 5.0, 11.24], [-7.19, 1.22, 11.24], [-8.63, 3.11, 12.45], [-8.63, 0.0, 13.14], [-8.63, 3.11, 14.35], [-7.19, 0.0, 14.35], [-7.19, 1.9, 14.35], [-7.19, 4.32, 14.35], [-8.63, 0.0, 15.56], [-8.63, 3.11, 16.25], [-8.63, 0.0, 17.46], [-7.19, 3.11, 17.46], [-7.19, 5.01, 17.46], [-7.19, 1.21, 17.46], [-8.63, 3.11, 18.67], [-8.63, 0.0, 19.36], [-8.63, 3.11, 20.61], [-7.19, 6.22, 20.52], [-7.19, 1.89, 20.58], [-7.19, 4.33, 20.58], [-8.63, 0.0, 21.76], [-8.63, 3.11, 22.5], [-8.63, 0.01, 23.55], [-7.19, 3.12, 23.85], [-7.19, 5.08, 23.84], [-7.19, 1.16, 23.86], [-8.63, 3.14, 24.93], [-5.75, 0.0, 6.87], [-5.75, 3.11, 8.26], [-4.32, 6.22, 7.95], [-4.31, 1.96, 7.97], [-4.31, 4.26, 7.96], [-5.75, 6.22, 9.31], [-5.75, 3.11, 10.06], [-5.75, 6.22, 11.19], [-4.31, 3.11, 11.3], [-4.31, 5.0, 11.24], [-4.31, 1.22, 11.24], [-5.75, 3.11, 12.45], [-5.75, 0.0, 13.14], [-5.75, 3.11, 14.35], [-4.31, 0.0, 14.35], [-4.31, 1.9, 14.35], [-4.31, 4.32, 14.35], [-5.75, 0.0, 15.56], [-5.75, 3.11, 16.25], [-5.75, 0.0, 17.46], [-4.31, 3.11, 17.46], [-4.31, 5.01, 17.46], [-4.31, 1.21, 17.46], [-5.75, 3.11, 18.67], [-5.75, 0.0, 19.36], [-5.75, 3.11, 20.61], [-4.31, 6.22, 20.52], [-4.31, 1.89, 20.58], [-4.31, 4.34, 20.57], [-5.75, 6.22, 21.76], [-5.75, 3.12, 22.5], [-5.75, 0.0, 23.55], [-4.31, 3.11, 23.84], [-4.31, 5.07, 23.87], [-4.32, 1.15, 23.83], [-5.75, 3.11, 24.93], [-2.88, 0.0, 6.87], [-2.88, 3.11, 8.26], [-1.44, 6.22, 7.95], [-1.44, 1.96, 7.97], [-1.44, 4.26, 7.96], [-2.87, 6.22, 9.31], [-2.88, 3.11, 10.06], [-2.88, 6.22, 11.19], [-1.44, 3.11, 11.3], [-1.44, 5.0, 11.24], [-1.44, 1.22, 11.24], [-2.88, 3.11, 12.45], [-2.88, 0.0, 13.14], [-2.88, 3.11, 14.35], [-1.44, 0.0, 14.35], [-1.44, 1.9, 14.35], [-1.44, 4.32, 14.35], [-2.88, 0.0, 15.56], [-2.88, 3.11, 16.25], [-2.88, 0.0, 17.46], [-1.44, 3.11, 17.46], [-1.44, 5.01, 17.46], [-1.44, 1.21, 17.46], [-2.88, 3.11, 18.67], [-2.88, 0.0, 19.36], [-2.88, 3.11, 20.61], [-1.44, 6.22, 20.52], [-1.44, 1.89, 20.58], [-1.44, 4.34, 20.57], [-2.88, 6.21, 21.76], [-2.88, 3.13, 22.5], [-2.88, 6.22, 23.55], [-1.44, 3.11, 23.84], [-1.44, 5.07, 23.87], [-1.44, 1.15, 23.83], [-2.88, 3.07, 24.93], [-0.0, 0.0, 6.87], [-0.0, 3.11, 8.26], [-10.07, 6.22, 7.95], [-10.06, 1.96, 7.97], [-10.07, 4.26, 7.96], [-11.5, 6.22, 9.31], [-0.0, 3.11, 10.06], [-0.0, 6.22, 11.19], [-10.06, 3.11, 11.3], [-10.06, 5.0, 11.24], [-10.06, 1.22, 11.24], [0.0, 3.11, 12.45], [0.0, 0.0, 13.14], [0.0, 3.11, 14.35], [-10.06, 0.0, 14.35], [-10.06, 1.9, 14.35], [-10.06, 4.32, 14.35], [0.0, 0.0, 15.56], [0.0, 3.11, 16.25], [0.0, 0.0, 17.46], [-10.06, 3.11, 17.46], [-10.06, 5.01, 17.46], [-10.06, 1.21, 17.46], [0.0, 3.11, 18.67], [0.0, 0.0, 19.36], [-0.0, 3.11, 20.61], [-10.06, 6.22, 20.52], [-10.06, 1.89, 20.58], [-10.06, 4.34, 20.58], [-11.5, 6.22, 21.76], [-0.0, 3.12, 22.5], [-0.0, 0.0, 23.55], [-10.06, 3.12, 23.85], [-10.06, 5.08, 23.84], [-10.06, 1.16, 23.86], [-0.0, 3.11, 24.93], [-8.72, 3.22, 44.33], [-0.94, 3.23, 44.32], [-10.59, 0.1, 44.33], [-10.58, 2.2, 43.73], [-8.67, 5.32, 42.62], [-1.0, 5.32, 42.61], [-10.58, 2.22, 41.52], [-0.95, 1.2, 40.92], [-8.73, 1.19, 40.91], [-10.57, 4.31, 40.91], [-10.62, 0.24, 37.63], [-8.59, 3.39, 37.64], [-6.75, 0.25, 37.64], [-0.99, 5.46, 37.04], [-10.58, 2.35, 35.95], [-8.64, 5.46, 35.91], [-6.74, 2.35, 34.82], [-8.6, 1.34, 34.22], [-10.64, 4.42, 34.22], [-0.97, 1.33, 34.22], [-6.78, 0.41, 30.98], [-10.48, 0.43, 30.99], [-8.64, 3.49, 30.96], [-8.63, 5.6, 30.39], [-6.73, 2.49, 29.21], [-10.54, 2.49, 29.2], [-8.64, 5.61, 28.19], [-10.49, 4.62, 27.56], [-6.78, 4.61, 27.56], [-8.63, 1.46, 27.52], [-2.97, 0.11, 44.33], [-6.69, 0.12, 44.32], [-4.84, 3.21, 44.33], [-4.83, 5.31, 43.73], [-2.92, 2.21, 42.62], [-6.75, 2.21, 42.61], [-4.83, 5.33, 41.52], [-6.7, 4.32, 40.92], [-2.98, 4.3, 40.91], [-4.82, 1.2, 40.91], [-4.87, 3.36, 37.63], [-2.84, 0.27, 37.64], [-1.0, 3.36, 37.64], [-6.74, 2.35, 37.04], [-4.83, 5.46, 35.95], [-2.89, 2.35, 35.91], [-0.99, 5.46, 34.82], [-2.85, 4.45, 34.22], [-4.89, 1.31, 34.22], [-6.72, 4.44, 34.22], [-1.01, 3.48, 30.97], [-4.74, 3.5, 30.98], [-2.89, 0.39, 31.0], [-2.88, 2.48, 30.37], [-0.97, 5.6, 29.29], [-4.8, 5.6, 29.28], [-2.89, 2.5, 28.15], [-4.73, 1.46, 27.57], [-1.04, 1.45, 27.57], [-2.88, 4.62, 27.63]], "relaxed_positions_A": [[-8.63, 0.0, 6.87], [-8.63, 3.11, 8.26], [-7.19, 6.22, 7.95], [-7.19, 1.96, 7.97], [-7.19, 4.26, 7.96], [-8.63, 6.22, 9.31], [-8.63, 3.11, 10.06], [-8.63, 6.22, 11.19], [-7.19, 3.11, 11.3], [-7.19, 5.0, 11.24], [-7.19, 1.22, 11.24], [-8.63, 3.11, 12.45], [-8.63, 0.0, 13.14], [-8.63, 3.11, 14.35], [-7.19, 0.0, 14.35], [-7.19, 1.9, 14.35], [-7.19, 4.32, 14.35], [-8.63, 0.0, 15.56], [-8.63, 3.11, 16.25], [-8.63, 0.0, 17.46], [-7.19, 3.11, 17.46], [-7.19, 5.01, 17.46], [-7.19, 1.21, 17.46], [-8.63, 3.11, 18.67], [-8.63, 0.0, 19.36], [-8.63, 3.11, 20.63], [-7.19, 6.22, 20.53], [-7.19, 1.89, 20.57], [-7.19, 4.34, 20.57], [-8.63, 0.0, 21.77], [-8.62, 3.11, 22.5], [-8.63, 0.01, 23.57], [-7.19, 3.12, 23.86], [-7.19, 5.07, 23.82], [-7.19, 1.16, 23.84], [-8.63, 3.15, 24.93], [-5.75, 0.0, 6.87], [-5.75, 3.11, 8.26], [-4.32, 6.22, 7.95], [-4.31, 1.96, 7.97], [-4.31, 4.26, 7.96], [-5.75, 6.22, 9.31], [-5.75, 3.11, 10.06], [-5.75, 6.22, 11.19], [-4.31, 3.11, 11.3], [-4.31, 5.0, 11.24], [-4.31, 1.22, 11.24], [-5.75, 3.11, 12.45], [-5.75, 0.0, 13.14], [-5.75, 3.11, 14.35], [-4.31, 0.0, 14.35], [-4.31, 1.9, 14.35], [-4.31, 4.32, 14.35], [-5.75, 0.0, 15.56], [-5.75, 3.11, 16.25], [-5.75, 0.0, 17.46], [-4.31, 3.11, 17.46], [-4.31, 5.01, 17.46], [-4.31, 1.21, 17.46], [-5.75, 3.11, 18.67], [-5.75, 0.0, 19.36], [-5.75, 3.11, 20.63], [-4.31, 6.22, 20.53], [-4.31, 1.89, 20.57], [-4.31, 4.33, 20.57], [-5.75, 6.22, 21.76], [-5.75, 3.12, 22.5], [-5.75, 0.0, 23.56], [-4.32, 3.11, 23.86], [-4.31, 5.07, 23.84], [-4.32, 1.16, 23.81], [-5.75, 3.12, 24.93], [-2.88, 0.0, 6.87], [-2.88, 3.11, 8.26], [-1.44, 6.22, 7.95], [-1.44, 1.96, 7.97], [-1.44, 4.26, 7.96], [-2.87, 6.22, 9.31], [-2.88, 3.11, 10.06], [-2.88, 6.22, 11.19], [-1.44, 3.11, 11.3], [-1.44, 5.0, 11.24], [-1.44, 1.22, 11.24], [-2.88, 3.11, 12.45], [-2.88, 0.0, 13.14], [-2.88, 3.11, 14.35], [-1.44, 0.0, 14.35], [-1.44, 1.9, 14.35], [-1.44, 4.32, 14.35], [-2.88, 0.0, 15.56], [-2.88, 3.11, 16.25], [-2.88, 0.0, 17.46], [-1.44, 3.11, 17.46], [-1.44, 5.01, 17.46], [-1.44, 1.21, 17.46], [-2.88, 3.11, 18.67], [-2.88, 0.0, 19.36], [-2.88, 3.11, 20.63], [-1.44, 6.22, 20.53], [-1.44, 1.89, 20.58], [-1.44, 4.33, 20.57], [-2.88, 6.22, 21.76], [-2.87, 3.12, 22.5], [-2.88, 6.22, 23.57], [-1.44, 3.11, 23.86], [-1.44, 5.07, 23.84], [-1.44, 1.16, 23.81], [-2.88, 3.07, 24.93], [-0.0, 0.0, 6.87], [-0.0, 3.11, 8.26], [-10.07, 6.22, 7.95], [-10.06, 1.96, 7.97], [-10.07, 4.26, 7.96], [-11.5, 6.22, 9.31], [-0.0, 3.11, 10.06], [-0.0, 6.22, 11.19], [-10.06, 3.11, 11.3], [-10.06, 5.0, 11.24], [-10.06, 1.22, 11.24], [0.0, 3.11, 12.45], [0.0, 0.0, 13.14], [0.0, 3.11, 14.35], [-10.06, 0.0, 14.35], [-10.06, 1.9, 14.35], [-10.06, 4.32, 14.35], [0.0, 0.0, 15.56], [0.0, 3.11, 16.25], [0.0, 0.0, 17.46], [-10.06, 3.11, 17.46], [-10.06, 5.01, 17.46], [-10.06, 1.21, 17.46], [0.0, 3.11, 18.67], [0.0, 0.0, 19.36], [-0.0, 3.11, 20.63], [-10.06, 6.22, 20.53], [-10.06, 1.89, 20.57], [-10.06, 4.34, 20.57], [-11.5, 6.22, 21.76], [-0.0, 3.12, 22.5], [-0.0, 0.0, 23.57], [-10.06, 3.12, 23.86], [-10.06, 5.07, 23.82], [-10.06, 1.16, 23.84], [-0.0, 3.12, 24.93], [-8.71, 3.22, 44.39], [-0.93, 3.22, 44.39], [-10.58, 0.1, 44.39], [-10.57, 2.2, 43.79], [-8.66, 5.32, 42.68], [-0.98, 5.32, 42.67], [-10.57, 2.21, 41.58], [-0.94, 1.2, 40.98], [-8.72, 1.18, 40.97], [-10.56, 4.31, 40.98], [-10.61, 0.24, 37.7], [-8.58, 3.38, 37.7], [-6.74, 0.25, 37.7], [-0.97, 5.46, 37.1], [-10.57, 2.34, 36.01], [-8.63, 5.46, 35.97], [-6.73, 2.35, 34.89], [-8.59, 1.34, 34.29], [-10.63, 4.42, 34.28], [-0.96, 1.33, 34.28], [-6.77, 0.41, 30.97], [-10.47, 0.43, 30.97], [-8.65, 3.5, 30.94], [-8.63, 5.61, 30.38], [-6.72, 2.5, 29.23], [-10.55, 2.5, 29.21], [-8.63, 5.62, 28.17], [-10.5, 4.63, 27.55], [-6.77, 4.61, 27.55], [-8.63, 1.47, 27.49], [-2.96, 0.11, 44.39], [-6.68, 0.11, 44.39], [-4.83, 3.21, 44.39], [-4.82, 5.31, 43.79], [-2.91, 2.21, 42.68], [-6.74, 2.21, 42.67], [-4.82, 5.32, 41.58], [-6.69, 4.31, 40.98], [-2.97, 4.3, 40.97], [-4.81, 1.2, 40.98], [-4.86, 3.35, 37.7], [-2.83, 0.27, 37.7], [-0.99, 3.36, 37.7], [-6.73, 2.35, 37.1], [-4.82, 5.46, 36.01], [-2.88, 2.35, 35.97], [-0.98, 5.46, 34.89], [-2.84, 4.45, 34.29], [-4.88, 1.31, 34.28], [-6.71, 4.44, 34.28], [-1.01, 3.48, 30.97], [-4.74, 3.5, 30.98], [-2.9, 0.4, 31.0], [-2.88, 2.48, 30.37], [-0.96, 5.61, 29.32], [-4.8, 5.61, 29.3], [-2.88, 2.5, 28.15], [-4.73, 1.46, 27.57], [-1.03, 1.44, 27.57], [-2.87, 4.62, 27.63]], "largest_force_eV_per_A": 0.066}, "run_times": ["structure search with the learned potential PET-MAD and D3 (204 atoms): 669 s on 16 vCPUs (AMD EPYC).", "r²SCAN+rVV10 potentials and edges of a bulk crystal in our DFT code, 2 runs (6 to 10 atoms): 4 to 7 s each on 16 vCPUs (AMD EPYC).", "HSE06 band edges of a bulk crystal in our DFT code, 2 runs (6 to 10 atoms): 5 to 19 s each on 16 vCPUs (AMD EPYC, Intel Xeon).", "r²SCAN+rVV10 relaxation of a slab in our DFT code, 3 runs (60 to 204 atoms): 53 to 713 s each on 16 vCPUs (AMD EPYC, Intel Xeon).", "r²SCAN+rVV10 single point of a slab in our DFT code, 3 runs (60 to 204 atoms): 26 to 345 s each on 16 vCPUs (AMD EPYC, Intel Xeon)."]}